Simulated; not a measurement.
{"formula": "Ca2Pd4GaSn3", "space_group": "P-4m2", "property": "orbital make-up of the electronic states", "method": {"name": "r²SCAN, with Löwdin's projections of the states", "program": "our DFT code", "known_error": "In our tests on 61 crystals, our DFT code and VASP agreed within 0.05 eV on a centre and 1 point on a share nine times in ten, but another choice of orbitals often changes a share by 10 to 60% of itself, and typically moves a centre by 0.1 eV, or by 0.3 for an early metal's d and 0.7 for a metal's p."}, "notes": ["Our DFT code projects the states on free atoms' orbitals, made orthogonal by Löwdin's method, and our own script averages over energy, so counts and shares are approximate.", "A shell's centre is the mean energy of the middle 80% of its filled states, over all its element's atoms, and its marks are the means around their 10% and 90% points. Its count includes its share of the bonds, so a formally empty shell has one too.", "Energies are from the Fermi level, and states are counted down to −12 eV, or −17 for Ga 4s, Ga 4p, Sn 5s and Sn 5p. A shell may have gaps between its marks, so its centre is a mean and needn't be a level. Weight in a distant band can pull a mark far out, and the centre too.", "Densities of states are of both spins, and are converged to about 5%, except beside narrow peaks and in dips. Those at the Fermi level are averaged over about 0.1 eV, so beside a steep edge they take in its tail.", "The rest of the states lies in shells that aren't named, such as most elements' outer s, or in no orbital, as between the atoms. Most metals' empty p shells aren't projected on, so their neighbours' counts and shares take in part of that weight.", "The empty d shell of Ca is projected on for the shares, and not for the counts.", "The d shell of Ca is wide enough to take in part of the neighbours' states, so its weight at the Fermi level can be too high.", "These states are calculated without spin–orbit coupling, which would split Sn 5p."], "structure": {"cell": {"a": 4.421, "c": 10.961}, "sites": [["Ca", "2g", 0, 0.5, 0.2535], ["Pd", "1a", 0, 0, 0], ["Pd", "1b", 0.5, 0.5, 0], ["Pd", "2g", 0, 0.5, 0.6291], ["Ga", "1c", 0.5, 0.5, 0.5], ["Sn", "1d", 0, 0, 0.5], ["Sn", "2g", 0, 0.5, 0.8677]], "relaxed_in": "r²SCAN", "starting_structure": "a guess, made by putting other elements into a known structure and scaling its cell"}, "values": {"filled_shells": {"Pd 4d": {"electrons_per_atom": 9.4, "centre_eV": -3.39, "lower_mark_eV": -4.7, "upper_mark_eV": -2.1}, "Ga 4s": {"electrons_per_atom": 1.3, "centre_eV": -6.28, "lower_mark_eV": -9.1, "upper_mark_eV": -1.5}, "Ga 4p": {"electrons_per_atom": 2.3, "centre_eV": -2.9, "lower_mark_eV": -7.3, "upper_mark_eV": -0.3}, "Sn 5s": {"electrons_per_atom": 1.5, "centre_eV": -7.68, "lower_mark_eV": -9.2, "upper_mark_eV": -2.1}, "Sn 5p": {"electrons_per_atom": 3.0, "centre_eV": -2.89, "lower_mark_eV": -5.2, "upper_mark_eV": -0.4}}, "states_at_the_fermi_level_per_eV_per_atom": 0.51, "mean_states_per_eV_per_atom_in_ranges_from_the_fermi_level": {"−1.5 to 0 eV": 0.46, "−0.3 to 0 eV": 0.52, "0 to 0.3 eV": 0.46, "0 to 1.5 eV": 0.39}, "shares_at_the_fermi_level_percent": {"Sn 5p": 37, "Pd 4d": 22, "Ca 3d": 18, "Ga 4p": 11, "Sn 5s": 3, "Ga 4s": 1, "the rest": 9}, "states_at_the_fermi_level_per_eV_per_atom_of_its_element": {"Ca 3d": 0.45, "Pd 4d": 0.27, "Ga 4s": 0.058, "Ga 4p": 0.58, "Sn 5s": 0.046, "Sn 5p": 0.62}}, "ground_state": {"method": "r²SCAN", "program": "our DFT code", "energy_above_hull_meV_per_atom": 41, "magnetic_order": "none"}, "notes_on_the_results": {"notes": ["Within 1.5 eV of the Fermi level the density of states, per eV and atom and averaged over about 0.1 eV, is highest (0.59) at −0.45 eV. Within 1.5 eV of the Fermi level it is lowest (0.31) at +1.40 eV."]}, "run_times": {"this_property": ["Our DFT code, r²SCAN single point with density of states, 2 runs (10 atoms, 256 k-points, 1,350-point k-mesh for the density of states): 29 to 31 s each on 16 vCPUs (AMD EPYC).", "Of these, the runs added for the analysis of the shells (methods run: r²SCAN) used 7.7 vCPU-minutes.", "Of these, the runs added for the analysis of the Fermi level (methods run: r²SCAN) used 8.3 vCPU-minutes.", "A calculation may also rest on runs that weren't added for it."]}}